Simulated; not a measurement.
{"material": "Pm-3n Nb₃Ge(110) on P-4m2 HgCdTe₂(112) [zincblende (110)]", "family": "metals on semiconductors and insulators", "design": {"substrate": "HgCdTe2", "film": "Nb3Ge", "fit": 1}, "method": "One abrupt interface between two stoichiometric slabs in vacuum, at 0 K, with the film strained to the substrate. Indices are on the axes of each space group's standard setting. Each crystal was relaxed beforehand in r²SCAN+rVV10 in VASP. The learned potential PET-MAD ranked its faces and endings, and with D3 chose the arrangement, and but for magnetic metals and some other magnets set the film's thinning and inner displacements and each slab's far face, which DFT holds as they are. r²SCAN+rVV10 in our DFT code (PAW, 480 eV, dipole correction) relaxed up to 6 Å on each side of the interface, and the same atoms of each slab alone, for up to three pairs of endings. The values are those of the pair with the highest work of separation less the cost of its two cuts, which is the potential's less what the bare slabs gain in DFT. Band edges are those of the unstrained bulk crystals in HSE06, plus any spin–orbit shift from r²SCAN in VASP, lined up by the atoms' potentials in each slab's middle, and followed to the interface along any field there.", "check_against_measurements": {"summary": "The barriers were compared with published measurements on 249 pairs, whatever face was measured and with a pair's two barriers related by its measured gap, and were 0.45 eV off for electrons and 0.53 for holes (root mean square), with the largest misses on wide gaps. Their differences between two substrates under one metal beat predicting none, though for electrons only narrowly without the gaps of over 5 eV, but those between two metals on one substrate didn't: they were 0.44 eV off against 0.38, though 70% of those measured at 0.2 eV or more had the right sign. The works were compared with those of 62 pairs, mostly from liquid drops on ceramics or glass and then raised by 28% (the median by which the solid metals' calculated surface energies exceed their liquids' measured surface tensions), and were 0.76 J/m² too high on average, most of all on nitrides, SiC and diamond, and their differences were worse than predicting none (1.04 against 0.54 J/m²). The dipole is unchecked. Where two metals' barriers were calculated to differ by 0.65 eV or more, the measured difference was typically a third of that, so a ranking of metals is the calculation's, and may not hold in real contacts. The 25 electron barriers that were calculated at 0.6 eV or less, with 1.5 eV or more for holes, were 0.5 eV too low on average. About a fifth of the library was added after this comparison: most of its magnets, ordered alloys and semimetals, every crystal of over 24 atoms, and those with Pr, Nd or a noble gas. Eleven electron barriers with those metals, seven of them Cr's, were then 0.77 eV off, or 0.43 without Cr on BN, which was 2.2 eV too low. Three more were stopped unfinished.", "properties": {"electron barrier": {"bar": "missed, with an error in a change of substrate of 0.63 eV, against a bar of 0.40 and 1.31 for predicting no change", "least_change_taken_as_resolved": "0.65 eV"}, "hole barrier": {"bar": "missed, with an error in a change of substrate of 0.80 eV, against a bar of 0.40 and 1.71 for predicting no change", "least_change_taken_as_resolved": "0.8 eV"}}, "failed": {"a barrier's change between two metals on one substrate": "an error of 0.44 eV, against a bar of 0.40 and 0.38 for predicting no change", "work of separation": "an error in a change of 1.04 J/m², against a bar of 0.45 and 0.54 for predicting no change"}}, "known_limit": "Against measurements of liquid metals on crystals with a gap, this method's works of separation did worse than predicting no change. They are those of ideal, clean faces, and can be many times the measured ones, above all on diamond, SiC and nitrides.", "warnings": ["Spin–orbit coupling may close or invert HgCdTe₂'s gap, which these edges don't allow for, so they may be out by a few tenths of an eV.", "HgCdTe₂ is a small ordered cell, which stands for a crystal whose mixed atoms are usually disordered. Its gap and band edges may differ from a random one's by a few tenths of an eV.", "Nothing tests how far the two crystals would react in time, or whether this interface could be grown. Other faces, endings or oxygen contents can give very different values."], "caution": "Some of these results are doubtful; see the notes after them.", "substrate": {"formula": "HgCdTe2", "space_group": "P-4m2", "lattice_lengths_A": [4.609, 4.609, 6.555], "face": "(112)", "cells_in_the_ending": 1, "outer_planes_before_relaxing": "HgCdTe₂, HgCdTe₂ at 2.3 Å", "on_the_relaxed_bare_face": "each element's outermost atom lies at a depth of 0.0 Å for Te, 0.8 Å for Hg and 0.9 Å for Cd", "hse06_gap_eV": 0.43, "r2scan_rvv10_gap_without_spin_orbit_coupling_eV": 0.29, "spin_orbit_coupling_included": true, "bare_ionisation_energy_eV": 5.16, "bare_electron_affinity_eV": 4.72}, "film": {"formula": "Nb3Ge", "space_group": "Pm-3n", "lattice_lengths_A": [5.134, 5.134, 5.134], "face": "(110)", "cells_in_the_ending": 1, "outer_planes_before_relaxing": "Nb₂, Nb₂ at 0.9 Å, Nb₂ at 1.8 Å, Ge₂ at 2.7 Å", "on_the_relaxed_bare_face": "each element's outermost atom lies at a depth of 0.0 Å for Nb and 2.6 Å for Ge", "note": "The lattice lengths are the unstrained crystal's, and the bare levels the strained film's.", "bare_work_function_eV": 3.59}, "fit": "3 cells of Nb₃Ge(110) on 2 of HgCdTe₂(112), with [1-11] along [11-1], in 120.5 Å² and 176 atoms; the film is strained by +4.0% and +3.7% in the plane and −2.9% along its normal", "values": {"electron_barrier_eV": -0.29, "hole_barrier_eV": 0.72, "work_of_separation_J_per_m2": 2.56, "shortest_distance_across_A": 2.78, "interface_dipole_eV": -0.85}, "standard_errors": {"electron_barrier_eV": 0.29, "hole_barrier_eV": 0.29, "interface_dipole_eV": 0.29}, "definitions": {"electron_barrier_eV": "The substrate's conduction edge less the Fermi level.", "hole_barrier_eV": "The Fermi level less the substrate's valence edge.", "work_of_separation_J_per_m2": "The energy to part the interface into two relaxed slabs, with the film still strained.", "shortest_distance_across_A": "The shortest distance between an atom of the substrate and one of the film.", "interface_dipole_eV": "How far joining raises the film's levels against the substrate's, from where a common vacuum level puts them.", "standard_errors": "Rough allowances for tied endings, a field in a slab, charge in r²SCAN's bands or a semimetal's gap on the k-mesh. They aren't statistical, and leave out the method's own error."}, "search": ["the learned potential PET-MAD, with D3's dispersion, relaxed 64 placings of 3 pairs of endings, and has a work of separation of 2.67 J/m² for this one", "HgCdTe₂ ends, before relaxing and in one cell of its face, in HgCdTe₂, HgCdTe₂ at 2.3 Å", "Nb₃Ge ends, before relaxing and in one cell of its face, in Nb₂, Nb₂ at 0.9 Å, Nb₂ at 1.8 Å, Ge₂ at 2.7 Å", "HgCdTe₂'s indices are on its ordered cell's axes, and its (112) is the (110) face of its parent zincblende"], "other_endings": ["in the same DFT with Nb₃Ge ending in Ge, Nb₂ at 0.9 Å, Nb₂ at 1.8 Å, Nb₂ at 2.7 Å (the cut goes through a plane of Ge₂, and leaves it partly filled, with Ge), which ranks 0.70 J/m² behind: electron barrier −0.16 eV, hole barrier 0.59 eV, dipole −0.14 eV and work of separation 1.86 J/m², with a bare work function of 4.43 eV for Nb₃Ge and Nb–Te nearest across (its joined cell's furthest atom, of Te, moved 2.57 Å; less sure, for charge in r²SCAN's own bands, a negative barrier, a rearranged joined cell and the start of a reaction or of mixing)"], "bonding": "shortest distance across 2.78 Å (Nb–Te, the film's atom first); contacts within 1.17 times their covalent radii and 0.7 Å of both atoms' shortest: Nb–Te 19.1 per nm² at 2.78–3.26 Å, Nb–Cd 11.6 per nm² at 2.79–3.27 Å, Nb–Hg 9.1 per nm² at 2.83–3.44 Å", "structure": {"cell_A": [[0.0, 9.244, 0.0], [-13.036, 0.0, 0.0], [0.0, 0.0, 48.0]], "symbols": "Te Hg Cd Te Te Hg Cd Te Te Hg Cd Te Te Hg Cd Te Te Hg Cd Te Te Hg Cd Te Te Hg Cd Te Te Hg Cd Te Te Hg Cd Te Te Hg Cd Te Te Hg Cd Te Te Hg Cd Te Te Hg Cd Te Te Hg Cd Te Te Hg Cd Te Te Hg Cd Te Te Hg Cd Te Te Hg Cd Te Te Hg Cd Te Te Hg Cd Te Ge Ge Nb Nb Nb Nb Nb Nb Ge Ge Nb Nb Nb Nb Nb Nb Ge Ge Nb Nb Nb Nb Nb Nb Ge Ge Nb Nb Nb Nb Nb Nb Ge Ge Nb Nb Nb Nb Nb Nb Ge Ge Nb Nb Nb Nb Nb Nb Ge Ge Nb Nb Nb Nb Nb Nb Ge Ge Nb Nb Nb Nb Nb Nb Ge Ge Nb Nb Nb Nb Nb Nb Ge Ge Nb Nb Nb Nb Nb Nb Ge Ge Nb Nb Nb Nb Nb Nb Ge Ge Nb Nb Nb Nb Nb Nb", "substrate_atoms": 80, "positions_from_the_learned_potential_A": [[-1.75, 6.88, 6.52], [-6.97, 9.22, 7.34], [-6.96, 4.57, 7.37], [-1.79, 2.28, 6.57], [-4.81, 4.58, 9.12], [-3.11, 6.88, 8.96], [-3.2, 2.25, 9.01], [-4.84, 9.18, 9.12], [-1.63, 2.23, 11.38], [-6.52, 4.54, 11.39], [-6.52, 9.17, 11.39], [-1.63, 6.86, 11.39], [-4.89, 9.17, 13.7], [-3.26, 2.25, 13.7], [-3.26, 6.87, 13.7], [-4.89, 4.56, 13.71], [-1.63, 6.88, 16.01], [-6.52, 9.19, 16.01], [-6.52, 4.57, 16.01], [-1.63, 2.26, 16.02], [-4.89, 4.58, 18.32], [-3.26, 6.89, 18.32], [-3.26, 2.27, 18.32], [-4.89, 9.21, 18.33], [-1.63, 2.28, 20.63], [-6.52, 4.6, 20.63], [-6.52, 9.22, 20.63], [-1.63, 6.91, 20.64], [-4.89, 9.23, 22.94], [-3.26, 2.3, 22.94], [-3.26, 6.92, 22.94], [-4.89, 4.61, 22.95], [-1.78, 6.94, 25.58], [-7.0, 9.07, 25.1], [-5.14, 3.69, 25.62], [-2.13, 2.41, 25.67], [-5.1, 6.05, 27.63], [-0.95, 9.13, 27.53], [-1.07, 4.26, 27.62], [-5.16, 0.9, 27.62], [-8.26, 6.88, 6.52], [-0.45, 9.22, 7.34], [-0.44, 4.57, 7.37], [-8.31, 2.28, 6.57], [-11.33, 4.58, 9.12], [-9.63, 6.88, 8.96], [-9.72, 2.25, 9.01], [-11.36, 9.18, 9.12], [-8.15, 2.23, 11.38], [-13.04, 4.54, 11.39], [-13.04, 9.17, 11.39], [-8.15, 6.86, 11.39], [-11.41, 9.17, 13.7], [-9.78, 2.25, 13.7], [-9.78, 6.87, 13.7], [-11.41, 4.56, 13.71], [-8.15, 6.88, 16.01], [-13.04, 9.19, 16.01], [-13.04, 4.57, 16.01], [-8.15, 2.26, 16.02], [-11.41, 4.58, 18.32], [-9.78, 6.89, 18.32], [-9.78, 2.27, 18.32], [-11.41, 9.21, 18.33], [-8.15, 2.28, 20.63], [-13.04, 4.6, 20.63], [-13.04, 9.22, 20.63], [-8.15, 6.91, 20.64], [-11.41, 9.23, 22.94], [-9.78, 2.3, 22.94], [-9.78, 6.92, 22.94], [-11.41, 4.61, 22.95], [-7.49, 6.49, 24.43], [-11.74, 0.61, 25.75], [-0.58, 4.57, 24.61], [-7.93, 2.42, 25.11], [-11.32, 4.53, 26.77], [-8.19, 5.28, 26.77], [-9.45, 2.46, 27.48], [-9.7, 7.75, 27.57], [-5.2, 1.14, 41.48], [-5.28, 5.87, 41.48], [-6.94, 8.24, 40.88], [-7.89, 4.95, 40.87], [-5.24, 3.51, 39.98], [-3.07, 5.05, 39.97], [-5.86, 6.69, 39.05], [-8.97, 6.48, 39.05], [-7.4, 4.25, 38.19], [-3.08, 2.75, 38.19], [-4.68, 5.02, 37.37], [-5.8, 1.99, 37.37], [-7.41, 6.59, 36.44], [-5.24, 8.12, 36.43], [-3.62, 3.51, 35.53], [-6.86, 3.49, 35.53], [-5.24, 1.19, 34.67], [-5.24, 5.81, 34.67], [-6.86, 8.11, 33.81], [-7.96, 5.05, 33.81], [-5.24, 3.51, 32.9], [-3.06, 5.04, 32.9], [-5.83, 6.55, 31.99], [-9.04, 6.54, 31.96], [-7.41, 4.26, 31.09], [-3.11, 2.79, 31.14], [-4.67, 4.96, 30.22], [-5.82, 2.0, 30.28], [-7.43, 6.61, 29.45], [-5.24, 8.11, 29.61], [-3.72, 3.24, 28.35], [-6.64, 3.54, 28.41], [-0.86, 4.23, 41.48], [-0.94, 8.95, 41.48], [-2.6, 2.08, 40.88], [-3.54, 8.03, 40.87], [-0.9, 6.59, 39.98], [-11.76, 8.13, 39.97], [-1.51, 0.53, 39.05], [-4.62, 0.32, 39.05], [-3.06, 7.33, 38.19], [-11.77, 5.84, 38.19], [-0.34, 8.1, 37.37], [-1.46, 5.07, 37.37], [-3.07, 0.42, 36.44], [-0.9, 1.96, 36.43], [-12.31, 6.59, 35.53], [-2.52, 6.57, 35.53], [-0.9, 4.27, 34.67], [-0.9, 8.89, 34.67], [-2.52, 1.95, 33.81], [-3.62, 8.13, 33.81], [-0.9, 6.58, 32.9], [-11.75, 8.11, 32.92], [-1.45, 0.44, 31.99], [-4.68, 0.41, 32.01], [-3.06, 7.32, 31.18], [-11.77, 5.82, 31.13], [-0.32, 8.08, 30.24], [-1.47, 5.16, 30.22], [-3.08, 0.41, 29.55], [-0.91, 1.97, 29.59], [-12.19, 6.58, 28.49], [-2.55, 6.83, 28.46], [-9.55, 7.31, 41.48], [-9.63, 2.79, 41.48], [-11.29, 5.16, 40.88], [-12.23, 1.86, 40.87], [-9.59, 0.42, 39.98], [-7.42, 1.97, 39.97], [-10.2, 3.61, 39.05], [-0.28, 3.4, 39.05], [-11.75, 1.17, 38.19], [-7.43, 8.92, 38.19], [-9.03, 1.94, 37.37], [-10.15, 8.15, 37.37], [-11.76, 3.5, 36.44], [-9.59, 5.04, 36.43], [-7.96, 0.43, 35.53], [-11.21, 0.41, 35.53], [-9.59, 7.35, 34.67], [-9.59, 2.73, 34.67], [-11.21, 5.03, 33.81], [-12.31, 1.97, 33.81], [-9.57, 0.42, 32.93], [-7.41, 1.98, 32.9], [-10.11, 3.54, 31.94], [-0.36, 3.52, 31.97], [-11.73, 1.2, 31.23], [-7.46, 8.89, 31.2], [-8.97, 1.89, 30.24], [-10.2, 8.2, 30.31], [-11.77, 3.46, 29.47], [-9.61, 5.08, 29.36], [-7.78, 0.27, 28.55], [-11.43, 0.59, 28.59]], "relaxed_positions_A": [[-1.75, 6.88, 6.52], [-6.97, 9.22, 7.34], [-6.96, 4.57, 7.37], [-1.79, 2.28, 6.57], [-4.81, 4.58, 9.12], [-3.11, 6.88, 8.96], [-3.2, 2.25, 9.01], [-4.84, 9.18, 9.12], [-1.63, 2.23, 11.38], [-6.52, 4.54, 11.39], [-6.52, 9.17, 11.39], [-1.63, 6.86, 11.39], [-4.89, 9.17, 13.7], [-3.26, 2.25, 13.7], [-3.26, 6.87, 13.7], [-4.89, 4.56, 13.71], [-1.63, 6.88, 16.01], [-6.52, 9.19, 16.01], [-6.52, 4.57, 16.01], [-1.63, 2.26, 16.02], [-4.89, 4.58, 18.32], [-3.26, 6.89, 18.32], [-3.26, 2.27, 18.32], [-4.89, 9.21, 18.33], [-1.63, 2.28, 20.63], [-6.52, 4.6, 20.63], [-6.52, 9.22, 20.63], [-1.63, 6.91, 20.64], [-4.89, 9.23, 22.94], [-3.26, 2.3, 22.94], [-3.26, 6.92, 22.94], [-4.89, 4.61, 22.95], [-1.69, 7.02, 25.57], [-7.12, 9.06, 25.16], [-5.09, 3.62, 25.65], [-2.12, 2.4, 25.65], [-5.05, 6.02, 27.61], [-0.98, 9.22, 27.52], [-1.09, 4.28, 27.62], [-5.16, 0.89, 27.6], [-8.26, 6.88, 6.52], [-0.45, 9.22, 7.34], [-0.44, 4.57, 7.37], [-8.31, 2.28, 6.57], [-11.33, 4.58, 9.12], [-9.63, 6.88, 8.96], [-9.72, 2.25, 9.01], [-11.36, 9.18, 9.12], [-8.15, 2.23, 11.38], [-13.04, 4.54, 11.39], [-13.04, 9.17, 11.39], [-8.15, 6.86, 11.39], [-11.41, 9.17, 13.7], [-9.78, 2.25, 13.7], [-9.78, 6.87, 13.7], [-11.41, 4.56, 13.71], [-8.15, 6.88, 16.01], [-13.04, 9.19, 16.01], [-13.04, 4.57, 16.01], [-8.15, 2.26, 16.02], [-11.41, 4.58, 18.32], [-9.78, 6.89, 18.32], [-9.78, 2.27, 18.32], [-11.41, 9.21, 18.33], [-8.15, 2.28, 20.63], [-13.04, 4.6, 20.63], [-13.04, 9.22, 20.63], [-8.15, 6.91, 20.64], [-11.41, 9.23, 22.94], [-9.78, 2.3, 22.94], [-9.78, 6.92, 22.94], [-11.41, 4.61, 22.95], [-7.48, 6.5, 24.42], [-11.68, 0.66, 25.78], [-0.64, 4.58, 24.57], [-7.85, 2.47, 25.08], [-11.32, 4.58, 26.81], [-8.18, 5.26, 26.76], [-9.49, 2.42, 27.42], [-9.7, 7.73, 27.57], [-5.22, 1.15, 41.46], [-5.29, 5.87, 41.46], [-6.95, 8.24, 40.86], [-7.9, 4.95, 40.86], [-5.26, 3.51, 39.96], [-3.08, 5.05, 39.95], [-5.87, 6.7, 39.03], [-8.98, 6.49, 39.03], [-7.41, 4.26, 38.17], [-3.1, 2.76, 38.17], [-4.7, 5.03, 37.36], [-5.81, 1.99, 37.36], [-7.42, 6.59, 36.42], [-5.25, 8.13, 36.42], [-3.63, 3.52, 35.52], [-6.88, 3.49, 35.52], [-5.25, 1.2, 34.65], [-5.26, 5.82, 34.66], [-6.88, 8.12, 33.79], [-7.98, 5.06, 33.79], [-5.26, 3.51, 32.89], [-3.07, 5.05, 32.91], [-5.81, 6.53, 31.96], [-9.06, 6.55, 31.94], [-7.41, 4.24, 31.08], [-3.13, 2.8, 31.16], [-4.67, 4.96, 30.23], [-5.85, 1.96, 30.26], [-7.45, 6.59, 29.46], [-5.26, 8.09, 29.6], [-3.7, 3.24, 28.38], [-6.66, 3.5, 28.39], [-0.87, 4.23, 41.46], [-0.95, 8.95, 41.46], [-2.61, 2.08, 40.86], [-3.56, 8.03, 40.86], [-0.91, 6.59, 39.96], [-11.77, 8.13, 39.95], [-1.52, 0.53, 39.03], [-4.64, 0.32, 39.03], [-3.07, 7.34, 38.17], [-11.79, 5.84, 38.17], [-0.35, 8.11, 37.36], [-1.47, 5.07, 37.36], [-3.08, 0.43, 36.42], [-0.91, 1.96, 36.42], [-12.32, 6.6, 35.52], [-2.53, 6.58, 35.52], [-0.91, 4.28, 34.65], [-0.91, 8.9, 34.66], [-2.53, 1.96, 33.79], [-3.63, 8.14, 33.79], [-0.9, 6.58, 32.91], [-11.76, 8.11, 32.92], [-1.44, 0.42, 31.98], [-4.7, 0.41, 31.98], [-3.06, 7.31, 31.18], [-11.79, 5.85, 31.12], [-0.34, 8.1, 30.22], [-1.49, 5.15, 30.24], [-3.1, 0.44, 29.57], [-0.89, 2.0, 29.65], [-12.29, 6.61, 28.47], [-2.51, 6.87, 28.45], [-9.56, 7.31, 41.46], [-9.64, 2.79, 41.46], [-11.3, 5.16, 40.86], [-12.25, 1.87, 40.86], [-9.6, 0.43, 39.96], [-7.43, 1.97, 39.95], [-10.21, 3.61, 39.03], [-0.29, 3.41, 39.03], [-11.76, 1.18, 38.17], [-7.44, 8.92, 38.17], [-9.04, 1.94, 37.36], [-10.16, 8.15, 37.36], [-11.77, 3.51, 36.42], [-9.6, 5.05, 36.42], [-7.98, 0.44, 35.52], [-11.22, 0.41, 35.52], [-9.6, 7.36, 34.65], [-9.6, 2.73, 34.66], [-11.22, 5.04, 33.79], [-12.32, 1.97, 33.79], [-9.58, 0.41, 32.91], [-7.43, 1.98, 32.9], [-10.1, 3.53, 31.92], [-0.35, 3.56, 31.97], [-11.71, 1.2, 31.24], [-7.47, 8.9, 31.19], [-9.02, 1.87, 30.18], [-10.2, 8.19, 30.3], [-11.76, 3.47, 29.49], [-9.61, 5.06, 29.34], [-7.76, 0.24, 28.51], [-11.42, 0.6, 28.61]], "largest_force_eV_per_A": 0.05}, "notes_on_the_results": {"warnings": ["The Fermi level has reached r²SCAN's own conduction band, whose carriers hold it back, so the barriers are less sure. The edges are read just behind the relaxed atoms.", "A negative barrier's size isn't reliable, since the edges were corrected after the charge had settled, and the k-mesh misses the band's extremum. It means that there is little or no barrier, and that the other is about the gap.", "The joined cell has rearranged, moving an atom of Hg in HgCdTe₂ by 3.2 Å, and another search could end elsewhere.", "The crystals have begun to react or mix, and the values include that. These atoms have lost at least half of their shortest bonds to their own crystal, and are bonded to the other: 1 Hg of HgCdTe₂ (from Te to Nb)."]}, "run_times": ["structure search with the learned potential PET-MAD and D3 (176 atoms): 752 s on 16 vCPUs (AMD EPYC).", "r²SCAN+rVV10 potentials and edges of a bulk crystal in our DFT code (4 atoms): 4 s on 16 vCPUs (AMD EPYC).", "HSE06 band edges of a bulk crystal in our DFT code (4 atoms): 8 s on 16 vCPUs (AMD EPYC).", "r²SCAN+rVV10 relaxation of a slab in our DFT code, 5 runs (80 to 176 atoms): 81 to 1,369 s each on 16 vCPUs (AMD EPYC, Intel Xeon).", "r²SCAN+rVV10 single point of a slab in our DFT code, 2 runs (176 atoms): 432 to 530 s each on 60 vCPUs (AMD EPYC, Intel Xeon).", "r²SCAN+rVV10 single point of a slab in our DFT code, 3 runs (80 to 96 atoms): 86 to 281 s each on 16 vCPUs (AMD EPYC)."]}